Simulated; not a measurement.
{"series": "Pd clusters on Al(111)", "what_changes": "the number of atoms", "about": "These values are gathered from the members' own records, and the series may have further members that aren't given here. A pair of members is compared in the methods that have both. The methods disagree on it if two put it in opposite orders, each by more than any stated margin, and it's otherwise too close to tell if one is within that margin. Signs are counted likewise. A percentage is null where the mean size is within the margin. Agreement between methods doesn't show that they're right.", "quantities": [{"quantity": "binding of the last atom, against a lone adatom, in eV", "methods_and_checks": ["Slab DFT in our DFT code, on the lowest flat and heaped clusters that a search with learned potentials and DFT found. Each semilocal method relaxed those, and any hybrid's or VASP's values are single points. A positive binding is a gain. One that breaks or much stretches a bond of the slab counts as reacted, and is used only where no other was found, or where most clusters react. A cluster is heaped if an atom sits on top of others, or stands over 1.2 Å above one and clearly further from the slab, so an upright one counts. Any other is called flat, and can be tilted, puckered or even three-dimensional. Either may be a saddle. This method missed our own marks against measurements. In r²SCAN+rVV10, dimers' binding on metals had a median error of 47% (0.09 eV; always guessing the measured median gives 34%), too strong in 6 of 14, with the right sign in 10 of 11 changes over 0.1 eV. Lone atoms' binding, nearly all on metals, had a median error of 26% (0.53 eV; always guessing the measured median gives 15%), too strong in 21 of 26, with the right sign in 48 of 62 changes over 0.1 eV. Whether the flat cluster of six is the lower gave the observed wetting in 50 of 59 pairs, and wrongly said 'wets' in 9 and 'does not wet' in 0, while guessing that metals alone are wetted gets 50. No nitride, silica or passivated face was among these. The search can miss a form's lowest cluster, and the slab, its mesh or a sheet's cell can be too small. A search of twice the effort from another seed, on 25 random pairs whose surface mostly stays intact, ended over 0.1 eV lower for 8 of 129 structures and as much higher for 1 (by at most 1.2 eV, or 11% of that one's binding against free atoms). It found 6 forms that the first hadn't, and missed 3. With a denser mesh (and a metal one layer thicker) or a wider sheet, the binding per atom of 12 clusters of four against free atoms moved by at most 0.09 eV (2%). Heaped less flat moved by at most 0.11 eV (10% of its mean size), but for one case whose new search missed the lowest heap, by 2.0 eV."], "members": [{"member": "2 atoms", "note": "Its own record lists doubts.", "r²SCAN+rVV10": 0.18, "RPBE": 0.07, "PBEsol": 0.18}, {"member": "3 atoms", "note": "Its own record lists doubts.", "r²SCAN+rVV10": 0.3, "RPBE": 0.13, "PBEsol": 0.32}, {"member": "4 atoms", "note": "A reacted structure lies 0.7 eV lower in r²SCAN+rVV10. Its own record lists doubts.", "r²SCAN+rVV10": 0.29, "RPBE": 0.1, "PBEsol": 0.29}, {"member": "5 atoms", "note": "A reacted structure lies 1.2 eV lower in r²SCAN+rVV10. Its own record lists doubts.", "r²SCAN+rVV10": 0.33, "RPBE": 0.11, "PBEsol": 0.32}, {"member": "6 atoms", "note": "A reacted structure lies 1.8 eV lower in r²SCAN+rVV10. Its own record lists doubts.", "r²SCAN+rVV10": 0.36, "RPBE": 0.14, "PBEsol": 0.37}], "agreement": {"margin": 0.05, "all methods": {"on_each_member's_sign": {"agree": 5, "disagree": 0}, "on_each_pair's_order": {"agree": 2, "disagree": 0, "too_close_to_tell": 8}}, "RPBE against r²SCAN+rVV10": {"on_each_member's_sign": {"agree": 5, "disagree": 0}, "on_each_pair's_order": {"agree": 2, "disagree": 0, "too_close_to_tell": 8}, "mean_difference": -0.182, "mean_absolute_difference_as_percent_of_the_mean_size": 62.3, "mean_absolute_difference_in_changes_between_members_as_percent_of_their_mean_size": 67.5}, "PBEsol against r²SCAN+rVV10": {"on_each_member's_sign": {"agree": 5, "disagree": 0}, "on_each_pair's_order": {"agree": 5, "disagree": 0, "too_close_to_tell": 5}, "mean_difference": 0.004, "mean_absolute_difference_as_percent_of_the_mean_size": 2.7, "mean_absolute_difference_in_changes_between_members_as_percent_of_their_mean_size": 17.5}}}, {"quantity": "energy per atom over the bulk metal, in eV", "methods_and_checks": ["Slab DFT in our DFT code, on the lowest flat and heaped clusters that a search with learned potentials and DFT found. Each semilocal method relaxed those, and any hybrid's or VASP's values are single points. A positive binding is a gain. One that breaks or much stretches a bond of the slab counts as reacted, and is used only where no other was found, or where most clusters react. A cluster is heaped if an atom sits on top of others, or stands over 1.2 Å above one and clearly further from the slab, so an upright one counts. Any other is called flat, and can be tilted, puckered or even three-dimensional. Either may be a saddle. This method missed our own marks against measurements. In r²SCAN+rVV10, dimers' binding on metals had a median error of 47% (0.09 eV; always guessing the measured median gives 34%), too strong in 6 of 14, with the right sign in 10 of 11 changes over 0.1 eV. Lone atoms' binding, nearly all on metals, had a median error of 26% (0.53 eV; always guessing the measured median gives 15%), too strong in 21 of 26, with the right sign in 48 of 62 changes over 0.1 eV. Whether the flat cluster of six is the lower gave the observed wetting in 50 of 59 pairs, and wrongly said 'wets' in 9 and 'does not wet' in 0, while guessing that metals alone are wetted gets 50. No nitride, silica or passivated face was among these. The search can miss a form's lowest cluster, and the slab, its mesh or a sheet's cell can be too small. A search of twice the effort from another seed, on 25 random pairs whose surface mostly stays intact, ended over 0.1 eV lower for 8 of 129 structures and as much higher for 1 (by at most 1.2 eV, or 11% of that one's binding against free atoms). It found 6 forms that the first hadn't, and missed 3. With a denser mesh (and a metal one layer thicker) or a wider sheet, the binding per atom of 12 clusters of four against free atoms moved by at most 0.09 eV (2%). Heaped less flat moved by at most 0.11 eV (10% of its mean size), but for one case whose new search missed the lowest heap, by 2.0 eV."], "members": [{"member": "2 atoms", "note": "Its own record lists doubts.", "r²SCAN+rVV10": -0.24, "RPBE": -0.65, "PBEsol": -0.32}, {"member": "3 atoms", "note": "Its own record lists doubts.", "r²SCAN+rVV10": -0.31, "RPBE": -0.68, "PBEsol": -0.4}, {"member": "4 atoms", "note": "A reacted structure lies 0.7 eV lower in r²SCAN+rVV10. Its own record lists doubts.", "r²SCAN+rVV10": -0.34, "RPBE": -0.69, "PBEsol": -0.43}, {"member": "5 atoms", "note": "A reacted structure lies 1.2 eV lower in r²SCAN+rVV10. Its own record lists doubts.", "r²SCAN+rVV10": -0.37, "RPBE": -0.7, "PBEsol": -0.45}, {"member": "6 atoms", "note": "A reacted structure lies 1.8 eV lower in r²SCAN+rVV10. Its own record lists doubts.", "r²SCAN+rVV10": -0.39, "RPBE": -0.71, "PBEsol": -0.48}], "agreement": {"margin": 0.04, "all methods": {"on_each_member's_sign": {"agree": 5, "disagree": 0}, "on_each_pair's_order": {"agree": 2, "disagree": 0, "too_close_to_tell": 8}}, "RPBE against r²SCAN+rVV10": {"on_each_member's_sign": {"agree": 5, "disagree": 0}, "on_each_pair's_order": {"agree": 2, "disagree": 0, "too_close_to_tell": 8}, "mean_difference": -0.356, "mean_absolute_difference_as_percent_of_the_mean_size": 107.9, "mean_absolute_difference_in_changes_between_members_as_percent_of_their_mean_size": 61.1}, "PBEsol against r²SCAN+rVV10": {"on_each_member's_sign": {"agree": 5, "disagree": 0}, "on_each_pair's_order": {"agree": 7, "disagree": 0, "too_close_to_tell": 3}, "mean_difference": -0.086, "mean_absolute_difference_as_percent_of_the_mean_size": 26.1, "mean_absolute_difference_in_changes_between_members_as_percent_of_their_mean_size": 8.3}}}, {"quantity": "heaped less flat, for the whole cluster (positive if flat is lower), in eV", "methods_and_checks": ["Slab DFT in our DFT code, on the lowest flat and heaped clusters that a search with learned potentials and DFT found. Each semilocal method relaxed those, and any hybrid's or VASP's values are single points. A positive binding is a gain. One that breaks or much stretches a bond of the slab counts as reacted, and is used only where no other was found, or where most clusters react. A cluster is heaped if an atom sits on top of others, or stands over 1.2 Å above one and clearly further from the slab, so an upright one counts. Any other is called flat, and can be tilted, puckered or even three-dimensional. Either may be a saddle. This method missed our own marks against measurements. In r²SCAN+rVV10, dimers' binding on metals had a median error of 47% (0.09 eV; always guessing the measured median gives 34%), too strong in 6 of 14, with the right sign in 10 of 11 changes over 0.1 eV. Lone atoms' binding, nearly all on metals, had a median error of 26% (0.53 eV; always guessing the measured median gives 15%), too strong in 21 of 26, with the right sign in 48 of 62 changes over 0.1 eV. Whether the flat cluster of six is the lower gave the observed wetting in 50 of 59 pairs, and wrongly said 'wets' in 9 and 'does not wet' in 0, while guessing that metals alone are wetted gets 50. No nitride, silica or passivated face was among these. The search can miss a form's lowest cluster, and the slab, its mesh or a sheet's cell can be too small. A search of twice the effort from another seed, on 25 random pairs whose surface mostly stays intact, ended over 0.1 eV lower for 8 of 129 structures and as much higher for 1 (by at most 1.2 eV, or 11% of that one's binding against free atoms). It found 6 forms that the first hadn't, and missed 3. With a denser mesh (and a metal one layer thicker) or a wider sheet, the binding per atom of 12 clusters of four against free atoms moved by at most 0.09 eV (2%). Heaped less flat moved by at most 0.11 eV (10% of its mean size), but for one case whose new search missed the lowest heap, by 2.0 eV."], "members": [{"member": "4 atoms", "note": "A reacted structure lies 0.7 eV lower in r²SCAN+rVV10. Its own record lists doubts.", "r²SCAN+rVV10": 1.81, "RPBE": 1.63, "PBEsol": 1.81}, {"member": "5 atoms", "note": "A reacted structure lies 1.2 eV lower in r²SCAN+rVV10. Its own record lists doubts.", "r²SCAN+rVV10": 1.41, "RPBE": 1.31, "PBEsol": 1.42}, {"member": "6 atoms", "note": "A reacted structure lies 1.8 eV lower in r²SCAN+rVV10. Its own record lists doubts.", "r²SCAN+rVV10": 1.46, "RPBE": 1.38, "PBEsol": 1.51}], "agreement": {"margin": 0.05, "all methods": {"on_each_member's_sign": {"agree": 3, "disagree": 0}, "on_each_pair's_order": {"agree": 2, "disagree": 0, "too_close_to_tell": 1}}, "RPBE against r²SCAN+rVV10": {"on_each_member's_sign": {"agree": 3, "disagree": 0}, "on_each_pair's_order": {"agree": 2, "disagree": 0, "too_close_to_tell": 1}, "mean_difference": -0.12, "mean_absolute_difference_as_percent_of_the_mean_size": 7.7, "mean_absolute_difference_in_changes_between_members_as_percent_of_their_mean_size": 25.0}, "PBEsol against r²SCAN+rVV10": {"on_each_member's_sign": {"agree": 3, "disagree": 0}, "on_each_pair's_order": {"agree": 2, "disagree": 0, "too_close_to_tell": 1}, "mean_difference": 0.02, "mean_absolute_difference_as_percent_of_the_mean_size": 1.3, "mean_absolute_difference_in_changes_between_members_as_percent_of_their_mean_size": 12.5}}}]}